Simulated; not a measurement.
{"property": "cleavage with guests", "host": "GaN", "host_structure": "wurtzite", "plane": "(1 0 -1 0)", "guest": "Al on Ga sites", "coverage": "1.51 per nm², which is 1 in 4 of the plane's own cells", "series": ["The cleavage of wurtzite GaN on (1 0 -1 0), with guests on Ga sites, 1 in 4 cells", "The cleavage of wurtzite GaN on (1 0 -1 0), with Al on Ga sites"], "definition": "The guests lie in an ordered sheet at the cut. The work of separation is the energy to part the crystal at a cut, per unit area, and so is the sum of the two new faces' energies. The rigid one moves the two sides apart with no atom relaxed, and the traction is its slope with the opening. The relaxed work's change for each guest is the guest's energy on the new face less that in the crystal, which is the segregation energy in Rice and Wang's theory of embrittlement. A negative one weakens the crystal. The number of guests is fixed, as in a fast fracture, and every cell is neutral. The relaxed work takes them from their lowest form in the crystal to their lowest on a face, and the rigid one parts the crystal as it has relaxed around them. The rigid values are those of one cut. The cut one layer further along, or one that leaves the guests on the other half, can be weaker. Other defects of the same atoms in the crystal, such as an interstitial guest beside a vacancy, weren't searched, and may be lower. The z axis is the plane's normal, so a slab's upper face is (1 0 -1 0).", "method": "r²SCAN in VASP 6.6.1 (a patched build), on 64 sites that are 11.0 Å thick, in a cell of 8.22 × 8.22 Å at 78°, with about 12.5 Å of vacuum once they're apart. The learned potential PET-MAD ranked the plane's cuts, of which r²SCAN's lowest was taken, and searched the clean faces for a reconstruction in this cell. It then relaxed the guest from the faces' outermost Ga sites, and from each sort of Ga site in the crystal, in 87 relaxations. r²SCAN relaxed the lowest forms, and every value and structure here is DFT's. In the crystal the plane's lattice and the cell's lean were held, and its height relaxed on the coarser mesh, so the traction at no opening isn't quite zero. The guest was given no moment of its own in its relaxations. Proposed forms in which a layer peels off were left out, since in a metastable crystal they begin another phase. So were clean faces on which the search's heat or hard shakes had put an atom on another element's site, or sunk one metal below another, which takes diffusion. The slab's middle, with 16 of its atoms, was held as in the crystal. The rest was relaxed on 8 k-points, and the energy is on 15 k-points, with Gaussian smearing of 0.1 eV and, where its faces differ, a dipole correction. A relaxation had that only if the slab has a gap and its two vacuum levels differ by over 1 eV. The closed cell has the same points in the plane, and its cut was opened by lengthening its third vector, with fewer points along that as it opens. All values are from plane waves to 600 eV and the PAW datasets Ga_h, N_GW_new and Al. Stresses were corrected for the basis's Pulay stress. Moments, parallel on each face, were tried on the atoms that lose bonds, in the rigid cut and in any low slab with a gap under 0.6 eV. A magnetic state is given if it's over 4 meV lower, so where moments are just setting in, a traction can be too high by a few per cent of the peak. PBEsol and r²SCAN+rVV10 repeated the key energies, and the traction at r²SCAN's peak, as single points on its structures, strained to their own lattices, but for r²SCAN+rVV10, which is on r²SCAN's. HSE06 repeated the relaxed work on the unstrained structures and 4 k-points, with r²SCAN's change to the finer mesh added. The other functionals had the starting moments of r²SCAN's magnetic states, and tried no others. Bader's charges are from critic2. Neighbours are listed out to 2.38 Å, or to 1.22 times the nearest one's distance if that is more, and gaps are those on the k-mesh. There is no spin–orbit coupling, zero-point motion or temperature.", "known_errors": "Values of this sort haven't been checked against measurements. In a few tests, a finer k-mesh, a thicker slab or single points in a second code, our DFT code, moved a guest's change in the relaxed work by about 0.01 eV, or under 1% of its cell's work. A harder search of 9 random cases moved none by over 0.01 eV. Those forms are included, but a face, or a guest on a site, may have a lower one too. The changes in the rigid work and the traction depend far more on the guest's form, and on how it lies to the cut: with N in AlN, two equally low forms give the first as 0.0 and −1.0 eV. ", "change_in_the_relaxed_work_eV_per_guest": {"r2SCAN": -0.09, "PBEsol": -0.08, "r2SCAN+rVV10": -0.1, "HSE06": -0.09}, "agreement_on_that_change": "The methods agree on the sign. They span 0.02 eV, or 22% of their mean size.", "change_in_the_relaxed_work_percent": {"r2SCAN": -0.6, "PBEsol": -0.5, "r2SCAN+rVV10": -0.6, "HSE06": -0.6}, "change_in_the_rigid_work_eV_per_guest": {"r2SCAN": 0.47, "PBEsol": 0.41, "r2SCAN+rVV10": 0.44}, "change_in_the_peak_traction_percent": {"r2SCAN": 1.3, "PBEsol": 1.1, "r2SCAN+rVV10": 1.2}, "agreement_on_the_traction's_change": "Every method is within 1.5 percentage points of zero.", "relaxed_work_of_separation_J_per_m2": {"with_guests": {"r2SCAN": 3.69, "PBEsol": 3.53, "r2SCAN+rVV10": 4.1, "HSE06": 3.56}, "clean": {"r2SCAN": 3.71, "PBEsol": 3.55, "r2SCAN+rVV10": 4.13, "HSE06": 3.58}}, "peak_traction_GPa": {"with_guests": {"r2SCAN": 37.8, "PBEsol": 36.5, "r2SCAN+rVV10": 39.0}, "clean": {"r2SCAN": 37.4, "PBEsol": 36.0, "r2SCAN+rVV10": 38.6}}, "cut": {"bonds_broken_in_the_cell": "8 Ga–N of 1.95 Å", "outermost_atoms": "4 Ga + 4 N on both faces", "gap_between_its_atomic_planes_ang": 1.84}, "perfect_crystal_r2SCAN": {"space_group": "P6_3mc (186)", "conventional_cell_to_which_the_indices_refer": {"a_ang": 3.187, "c_ang": 5.192, "gamma": 120.0}, "gap_eV": 2.31, "atoms": [{"element": "Ga", "neighbours_ang": "4 N at 1.950", "bader_charge_e": 1.63}, {"element": "N", "neighbours_ang": "4 Ga at 1.950", "bader_charge_e": -1.63}]}, "guest_in_the_crystal_r2SCAN": {"distance_from_the_cut's_middle_ang": 0.92, "neighbours_ang": "3 N at 1.894, 1 N at 1.904", "bader_charge_e": 2.41, "expansion_along_the_normal_ang": -0.02, "gap_eV": 2.37, "starts_on_the_coarser_mesh": [{"start": "one of the search's", "ended": "as the one given"}, {"start": "a shake of the best", "energy_eV": 0.0}], "structure": {"cell_ang": [[6.375, -5.192, 0.0], [6.375, 5.192, 0.0], [0.0, 0.0, 11.025]], "atoms_ang": ["Ga 0.000 0.007 0.910", "N 0.000 -1.949 0.916", "Ga 1.593 -2.596 1.835", "N 1.590 -4.554 1.835", "Ga 1.594 -0.002 3.674", "N 1.595 -1.958 3.676", "Ga 3.190 -2.597 4.594", "N 3.187 -4.554 4.594", "Ga 3.187 -0.003 6.434", "N 3.192 -1.959 6.437", "Ga 4.786 -2.597 7.361", "N 4.781 -4.553 7.350", "Ga 4.784 -0.010 9.191", "N 4.823 -1.974 9.214", "N 6.375 -4.497 10.105", "Ga 3.188 0.000 0.919", "N 3.187 -1.956 0.918", "Ga 4.787 -2.595 1.826", "N 4.781 -4.551 1.836", "Ga 4.782 -0.002 3.674", "N 4.784 -1.958 3.669", "Ga 6.375 -2.597 4.593", "N 6.375 -4.553 4.593", "Ga 6.375 -0.002 6.432", "N 6.375 -1.957 6.432", "Ga 7.964 -2.597 7.361", "N 7.968 -4.553 7.350", "Ga 7.966 -0.010 9.191", "N 7.927 -1.974 9.214", "Ga 9.555 -2.595 10.104", "N 9.565 -4.554 10.104", "Ga 6.375 -0.009 0.914", "N 6.375 -1.973 0.869", "Ga 7.962 -2.595 1.826", "N 7.968 -4.551 1.836", "Ga 7.968 -0.002 3.674", "N 7.966 -1.958 3.669", "Ga 9.559 -2.597 4.594", "N 9.562 -4.554 4.594", "Ga 9.562 -0.003 6.434", "N 9.558 -1.959 6.437", "Ga 11.155 -2.598 7.354", "N 11.156 -4.555 7.353", "Ga 11.162 0.007 9.193", "N 11.153 -1.950 9.191", "Ga 12.750 -2.596 10.106", "N 12.750 -4.548 10.105", "Ga 9.562 0.000 0.919", "N 9.563 -1.956 0.918", "Ga 11.157 -2.596 1.835", "N 11.159 -4.554 1.835", "Ga 11.156 -0.002 3.674", "N 11.155 -1.958 3.676", "Ga 12.750 -2.597 4.595", "N 12.750 -4.552 4.594", "Ga 12.750 -0.001 6.432", "N 12.750 -1.958 6.435", "Ga 14.344 -2.598 7.354", "N 14.343 -4.555 7.353", "Ga 14.337 0.007 9.193", "N 14.346 -1.950 9.191", "Ga 15.945 -2.595 10.104", "N 15.934 -4.554 10.104", "Al 6.375 -2.593 10.106"]}}, "guest_on_a_face_r2SCAN": {"face": "upper", "height_over_the_host's_outermost_atom_ang": -0.84, "neighbours_ang": "2 N at 1.835, 1 N at 1.903, 1 N at 1.959", "bader_charge_e": 2.41, "slab_gap_eV": 1.97, "ionisation_energy_of_the_highest_filled_level_which_may_be_a_surface_state_eV": {"upper_face": 5.79, "lower_face": 5.84}, "starts_on_the_coarser_mesh": [{"start": "one of the search's", "ended": "as the one given"}, {"start": "one of the search's", "energy_eV": 0.47, "face": "upper", "height_over_the_host's_outermost_atom_ang": -0.28, "neighbours_ang": "1 N at 1.764, 2 N at 1.841"}, {"start": "a shake of the best", "energy_eV": 0.0}], "structure": {"cell_ang": [[6.375, -5.192, 0.0], [6.375, 5.192, 0.0], [0.0, 0.0, 21.7]], "atoms_ang": ["Ga 0.000 -0.171 6.523", "N 0.000 -1.967 6.280", "Ga 1.594 -2.588 7.078", "N 1.593 -4.540 7.152", "Ga 1.593 -0.027 9.057", "N 1.594 -1.972 9.020", "Ga 3.187 -2.597 9.930", "N 3.187 -4.552 9.930", "Ga 3.187 -0.001 11.771", "N 3.187 -1.956 11.771", "Ga 4.781 -2.621 12.643", "N 4.781 -4.565 12.681", "N 4.781 -1.894 14.534", "Ga 6.368 -2.740 15.167", "N 6.377 -4.537 15.411", "Ga 3.187 -0.171 6.522", "N 3.187 -1.967 6.280", "Ga 4.781 -2.588 7.077", "N 4.781 -4.539 7.151", "Ga 4.781 -0.026 9.055", "N 4.781 -1.972 9.020", "Ga 6.375 -2.597 9.930", "N 6.375 -4.552 9.930", "Ga 6.375 -0.001 11.771", "N 6.375 -1.956 11.771", "Ga 7.969 -2.621 12.645", "N 7.966 -4.566 12.674", "Ga 7.968 0.014 14.618", "N 7.979 -1.940 14.548", "Ga 9.567 -2.782 15.166", "N 9.605 -4.582 15.347", "Ga 6.375 -0.171 6.522", "N 6.375 -1.967 6.280", "Ga 7.968 -2.588 7.078", "N 7.969 -4.540 7.152", "Ga 7.969 -0.027 9.057", "N 7.968 -1.972 9.020", "Ga 9.562 -2.597 9.930", "N 9.562 -4.552 9.930", "Ga 9.562 -0.001 11.771", "N 9.562 -1.956 11.771", "Ga 11.156 -2.626 12.649", "N 11.156 -4.582 12.707", "Ga 11.156 0.016 14.629", "N 11.156 -1.934 14.553", "Ga 12.744 -2.782 15.166", "N 12.706 -4.582 15.347", "Ga 9.562 -0.171 6.523", "N 9.562 -1.967 6.280", "Ga 11.156 -2.588 7.077", "N 11.156 -4.539 7.151", "Ga 11.156 -0.026 9.056", "N 11.156 -1.972 9.020", "Ga 12.749 -2.597 9.930", "N 12.749 -4.552 9.930", "Ga 12.749 -0.001 11.771", "N 12.749 -1.956 11.771", "Ga 14.343 -2.621 12.645", "N 14.345 -4.566 12.674", "Ga 14.344 0.014 14.618", "N 14.333 -1.940 14.548", "Ga 15.944 -2.740 15.167", "N 15.935 -4.537 15.411", "Al 4.781 0.008 14.571"]}}, "clean_slab_r2SCAN": {"slab_gap_eV": 1.92, "ionisation_energy_of_the_highest_filled_level_which_may_be_a_surface_state_eV": 5.81, "largest_move_from_the_crystal's_sites_ang": 0.32}, "rigid_opening_with_guests_r2SCAN": {"columns": ["opening_ang", "energy_J_per_m2", "traction_GPa", "gap_eV"], "rows": ["0 | 0.0 | 0.02 | 2.37", "0.25 | 0.495 | 32.8 | 2.19", "0.45 | 1.216 | 37.8 | 1.99", "0.65 | 1.953 | 35.6 | 1.78", "0.9 | 2.766 | 29.0 | 1.51", "1.4 | 3.859 | 15.5 | 1.07", "2.2 | 4.576 | 4.74 | 0.75", "apart | 4.891 | – | 0.76"]}, "rigid_opening_clean_r2SCAN": {"columns": ["opening_ang", "energy_J_per_m2", "traction_GPa", "gap_eV"], "rows": ["0 | 0.0 | 0.19 | 2.31", "0.25 | 0.491 | 32.5 | 2.12", "0.45 | 1.204 | 37.4 | 1.92", "0.65 | 1.931 | 35.0 | 1.71", "0.9 | 2.73 | 28.5 | 1.45", "1.4 | 3.792 | 15.0 | 1.02", "2.2 | 4.479 | 4.8 | 0.72", "apart | 4.778 | – | 0.74"]}, "run_times": ["r²SCAN relaxation of the crystal, in VASP (4 atoms): 266 s on 16 vCPUs (AMD EPYC).", "a search of cuts and their faces on the learned potential PET-MAD (16 atoms): 116 s on 16 vCPUs (AMD EPYC).", "r²SCAN relaxation of a slab, in VASP (16 atoms): 957 s on 16 vCPUs (AMD EPYC).", "r²SCAN relaxation of a slab, from a shake, in VASP (16 atoms): 682 s on 16 vCPUs (AMD EPYC).", "a search of faces in a wider cell on the learned potential PET-MAD (64 atoms): 796 s on 16 vCPUs (AMD EPYC).", "r²SCAN relaxation of a slab, in VASP, 3 runs (64 atoms): 1,325 to 2,972 s each on 32 vCPUs (AMD EPYC).", "r²SCAN relaxation of a slab, from a shake, in VASP, 2 runs (64 atoms): 4,391 to 5,684 s each on 32 vCPUs (AMD EPYC).", "a search of a guest's sites on the learned potential PET-MAD (64 atoms): 389 s on 16 vCPUs (Intel Xeon).", "r²SCAN single point of the closed cell, in VASP, 5 runs (64 atoms): 343 to 1,409 s each on 32 vCPUs (AMD EPYC, Intel Xeon).", "r²SCAN single point of a slab, in VASP, 6 runs (64 atoms): 962 to 5,293 s each on 32 vCPUs (AMD EPYC, Intel Xeon).", "r²SCAN single point of a partly opened cut, in VASP, 12 runs (64 atoms): 931 to 3,247 s each on 32 vCPUs (AMD EPYC, Intel Xeon).", "PBEsol relaxation of the crystal, in VASP (4 atoms): 34 s on 16 vCPUs (AMD EPYC).", "PBEsol single point of the closed cell, in VASP, 2 runs (64 atoms): 658 to 769 s each on 32 vCPUs (AMD EPYC).", "PBEsol single point of a slab, in VASP, 4 runs (64 atoms): 1,044 to 1,520 s each on 32 vCPUs (AMD EPYC, Intel Xeon).", "PBEsol single point of a partly opened cut, in VASP, 2 runs (64 atoms): 536 to 614 s each on 32 vCPUs (AMD EPYC).", "r²SCAN+rVV10 single point of the closed cell, in VASP, 2 runs (64 atoms): 1,183 to 2,180 s each on 32 vCPUs (AMD EPYC).", "r²SCAN+rVV10 single point of a slab, in VASP, 4 runs (64 atoms): 1,398 to 4,138 s each on 32 vCPUs (AMD EPYC).", "r²SCAN+rVV10 single point of a partly opened cut, in VASP, 2 runs (64 atoms): 1,674 to 2,744 s each on 32 vCPUs (AMD EPYC, Intel Xeon).", "HSE06 single point of the closed cell, in VASP, 2 runs (64 atoms): 3,722 to 4,061 s each on 32 vCPUs (AMD EPYC).", "HSE06 single point of a slab, in VASP, 2 runs (64 atoms): 6,519 to 10,898 s each on 32 vCPUs (AMD EPYC, Intel Xeon).", "r²SCAN relaxation of the crystal with its guest, in VASP (64 atoms): 2,630 s on 32 vCPUs (AMD EPYC).", "r²SCAN relaxation of the crystal with its guest, from a shake, in VASP (64 atoms): 4,407 s on 32 vCPUs (AMD EPYC)."]}